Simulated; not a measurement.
{"title": "Ordered monolayers of R–COOH (R = undecyl) on bare monoclinic ZrO₂(-111)", "method": "Plane-wave PAW DFT in VASP 6.6.1, at 0 K with no vibrations. rev-vdW-DF2 relaxed the structures, and r²SCAN+rVV10, optB88-vdW and BEEF-vdW are single points on those. The three vdW-DFs use VASP's recommended PAW datasets at 500 eV, and r²SCAN+rVV10 harder ones at 600 eV. The single points have real-space projectors, a dipole correction and on a metal a finer mesh of k-points than the relaxations. Smearing is Gaussian, of 0.15 eV on a metal and otherwise 0.03, and energies are extrapolated to none. At each density, rigid molecules with extended chains were packed from random starts, the learned potential PET-MAD-S with D3 relaxed and varied the best of those, and DFT relaxed the lowest few. The free molecule is the lowest of up to four conformers, with its chain extended. A second search on the potential began from the lowest arrangements of the heads and their protons that it had found with ethyl tails.", "known_errors": "This kind of calculation missed our marks against measured monolayers, each of which was compared at its measured density, or else at the one with the lowest energy per molecule. For 33 layers the change of work function was off by 0.5 to 0.6 eV (69 to 87%, by the functional), mostly too negative, which is about as poor as guessing one value. Only 8 of those were measured from a clean face, and there rev-vdW-DF2 was off by 0.4 eV (56%). The tilts of 22 were off by 23° (109%), mostly too large. The thicknesses of 13 were off by 18%, and the densities of 18 by 19%, both mostly too small. The energies are unchecked. A second, harder search of 55 random layers found a packing over 0.1 eV lower for 3 of them, by up to 0.3 eV (16%). It moved their changes of work function, which depend strongly on the packing, by about 0.14 eV (12%) on average, and by up to 1.6 eV. Finer k-points moved 16 layers' energies by at most 0.02 eV (0.3% on average). The layer is a perfect crystal with at most three molecules in its cell, on a flat face. So small a cell can space the heads unevenly, which overstates a layer's crowding. A real layer has disordered chains, domains and pinholes, and may rebuild the face, as thiolates do on Cu, Ag and Au by binding adatoms. The search started from the stated form of the head, with acidic protons free to move, so another form may be lower. No barrier to forming the layer, or to its falling apart, was calculated. The energies leave out the entropy that a gas loses on binding, and any solvent, so they don't by themselves say which density forms. ", "face": {"name": "bare monoclinic ZrO₂(-111)", "made": "The slab was cut from the bulk crystal, with 3 trilayers, of which the lowest is held. Its back is bare and relaxed. It keeps the lattice constants of r²SCAN+rVV10, and was relaxed again in each layer's own cell."}, "molecule": {"formula": "C₁₂H₂₄O₂", "smiles": "OC(=O)CCCCCCCCCCC", "R": "undecyl"}, "equation": "R–COOH → RCOO* + H*", "notation": "* marks what is on the face, and a negative energy is downhill from the clean face and the gas. The H* is on one of the face's anions. A tilt is from the face's normal, and the thickness runs from the clean face's highest atom to each molecule's highest, both other than H, and is averaged over the cell's molecules. The change of work function is that of the vacuum level over the face, against that under the slab. It leaves out band bending.", "layers": [{"molecules_per_nm²": 4.51, "area_per_molecule_Å²": 22.2, "molecules_in_the_cell": 2, "k_points": "3×3", "energy_of_the_equation_per_molecule_eV": {"rev-vdW-DF2": -2.73, "r²SCAN+rVV10": -2.95, "optB88-vdW": -3.23, "BEEF-vdW": -2.07}, "energy_per_area_in_rev-vdW-DF2_eV_per_nm²": -12.3, "tilt_of_each_tail_degrees": [42, 42], "thickness_Å": 12.8, "gauche_bonds_within_the_cell's_tails": 0, "each_molecule's_bonds_to_the_face_Å": ["O–Zr 2.26", "O–Zr 2.17, O–Zr 2.22"], "packings_relaxed_with_the_potential": 476, "DFT's_other_packings_above_it_eV_per_molecule": [0.16, 0.25]}, {"molecules_per_nm²": 2.25, "area_per_molecule_Å²": 44.3, "molecules_in_the_cell": 1, "k_points": "3×3", "energy_of_the_equation_per_molecule_eV": {"rev-vdW-DF2": -3.08, "r²SCAN+rVV10": -3.34, "optB88-vdW": -3.52, "BEEF-vdW": -2.65}, "energy_per_area_in_rev-vdW-DF2_eV_per_nm²": -7.0, "tilt_of_each_tail_degrees": [68], "thickness_Å": 7.6, "gauche_bonds_within_the_cell's_tails": 0, "each_molecule's_bonds_to_the_face_Å": ["O–Zr 2.19, O–Zr 2.24"], "packings_relaxed_with_the_potential": 236, "DFT's_other_packings_above_it_eV_per_molecule": [0.02, 0.02]}], "between_the_densities": {"molecules_per_nm²_with_the_lowest_energy_per_molecule": {"rev-vdW-DF2": 2.25, "r²SCAN+rVV10": 2.25, "optB88-vdW": 2.25, "BEEF-vdW": 2.25}, "one_density_is_within_0.05_eV_of_the_lowest_in_every_method": true, "energy_of_each_added_molecule_eV": {"from 2.25 to 4.51 per nm²": {"rev-vdW-DF2": -2.4, "r²SCAN+rVV10": -2.6, "optB88-vdW": -2.9, "BEEF-vdW": -1.5}}, "note": "An added molecule's energy is a small difference between two layers, which magnifies their errors several times."}, "structure_of_one_layer": {"molecules_per_nm²": 4.51, "cell_Å": [[6.32, 3.705, 0.0], [-5.65, 3.705, 0.0], [0.0, 0.0, 42.0]], "atoms_Å": ["O -3.97 3.23 1.00 held", "O 5.03 4.15 1.45 held", "O -1.21 4.24 1.54 held", "Zr -2.44 2.35 1.90 held", "O 2.58 4.36 1.93 held", "Zr 3.83 2.60 2.15 held", "Zr 0.66 3.83 2.43 held", "O 1.80 2.03 2.14 held", "Zr 0.59 0.35 2.43 held", "O 0.23 5.85 2.95 held", "O -0.56 2.26 3.15 held", "O -3.38 3.10 3.50 held", "O 3.77 2.97 4.14", "O 1.05 3.92 4.53", "O 0.24 0.31 4.75", "Zr -0.11 5.78 5.08", "O -1.40 4.17 5.22", "Zr -0.27 2.31 5.32", "Zr -3.36 3.57 5.51", "O -2.22 1.73 5.61", "Zr 2.82 3.85 5.78", "O 1.80 1.88 6.05", "O 1.67 5.69 6.31", "O 4.51 2.90 6.67", "O -0.23 2.78 7.38", "O -3.00 3.70 7.72", "O 2.46 3.74 7.92", "Zr 1.48 1.77 8.19", "O 0.19 0.19 8.30", "Zr 2.00 5.76 8.49", "Zr 4.55 3.37 8.71", "O 0.04 5.17 8.77", "Zr -1.25 3.56 9.03", "O -2.30 1.65 9.16", "O -2.44 5.45 9.51", "O 0.50 2.57 9.87", "O 4.24 -0.16 11.28", "C 3.58 0.47 12.18", "O 2.79 1.44 11.93", "C 3.77 0.09 13.64", "C 4.58 -1.16 13.95", "C 4.67 -1.39 15.46", "C 5.47 -2.63 15.88", "C 5.56 -2.81 17.40", "C 6.34 -4.06 17.83", "C 6.43 -4.25 19.34", "C 7.21 -5.51 19.74", "C 7.32 -5.74 21.25", "C 8.10 -7.01 21.61", "C 8.23 -7.25 23.11", "H 2.76 0.02 14.08", "H 4.22 0.97 14.13", "H 5.60 -1.07 13.52", "H 4.13 -2.04 13.45", "H 5.12 -0.50 15.94", "H 3.65 -1.47 15.88", "H 5.02 -3.53 15.43", "H 6.50 -2.57 15.46", "H 4.54 -2.86 17.82", "H 6.02 -1.92 17.85", "H 5.87 -4.95 17.38", "H 7.36 -4.01 17.41", "H 6.90 -3.37 19.81", "H 5.41 -4.31 19.77", "H 8.23 -5.46 19.30", "H 6.74 -6.39 19.27", "H 6.31 -5.79 21.69", "H 7.81 -4.86 21.72", "H 9.11 -6.95 21.16", "H 7.61 -7.88 21.14", "H 7.24 -7.35 23.59", "H 8.79 -8.17 23.32", "H 8.75 -6.42 23.61", "O -0.35 7.02 10.80", "C 0.75 6.60 11.27", "O 1.79 6.31 10.58", "C 0.87 6.41 12.76", "C 1.66 5.14 13.11", "C 1.75 4.91 14.62", "C 2.54 3.66 14.98", "C 2.64 3.44 16.49", "C 3.42 2.19 16.88", "C 3.53 1.99 18.39", "C 4.31 0.73 18.78", "C 4.42 0.52 20.29", "C 5.20 -0.74 20.66", "C 5.31 -0.97 22.17", "H -0.14 6.41 13.20", "H 1.39 7.31 13.17", "H 2.66 5.21 12.67", "H 1.17 4.27 12.63", "H 2.21 5.79 15.10", "H 0.73 4.84 15.05", "H 2.09 2.78 14.49", "H 3.56 3.74 14.56", "H 1.61 3.37 16.91", "H 3.10 4.32 16.97", "H 2.96 1.30 16.42", "H 4.44 2.25 16.45", "H 4.00 2.88 18.85", "H 2.51 1.93 18.82", "H 5.33 0.79 18.35", "H 3.84 -0.15 18.32", "H 3.40 0.47 20.73", "H 4.90 1.40 20.76", "H 6.21 -0.69 20.22", "H 4.71 -1.62 20.19", "H 4.31 -1.06 22.63", "H 5.87 -1.88 22.40", "H 5.81 -0.12 22.65", "H -2.66 5.42 10.58", "H 0.47 2.35 10.82"]}, "run_times": ["rev-vdW-DF2 relaxation of a molecule in VASP, with the learned potential PET-MAD-S choosing the steps, 2 runs (38 atoms): 547 to 549 s each on 32 vCPUs (AMD EPYC).", "single points of a molecule in VASP, in rev-vdW-DF2, optB88-vdW, BEEF-vdW (38 atoms): 533 s on 32 vCPUs (AMD EPYC).", "single points of a molecule in VASP, in r²SCAN+rVV10 (38 atoms): 637 s on 32 vCPUs (AMD EPYC).", "search over packings with the learned potential PET-MAD-S and D3, 6 runs (58 to 112 atoms): 564 to 1,137 s each on 32 vCPUs (AMD EPYC, Intel Xeon).", "rev-vdW-DF2 relaxation in VASP, with the learned potential PET-MAD-S choosing the steps, 6 runs (74 to 112 atoms): 492 to 1,541 s each on 32 vCPUs (AMD EPYC).", "rev-vdW-DF2 relaxation in VASP, with the learned potential PET-MAD-S choosing the steps, 3 runs (36 atoms): 517 to 945 s each on 16 vCPUs (AMD EPYC, Intel Xeon).", "single points in VASP, in rev-vdW-DF2, optB88-vdW, BEEF-vdW, 2 runs (74 to 112 atoms): 573 to 770 s each on 32 vCPUs (AMD EPYC).", "single points in VASP, in r²SCAN+rVV10, 3 runs (36 to 112 atoms): 869 to 1,167 s each on 32 vCPUs (AMD EPYC).", "single points in VASP, in rev-vdW-DF2, with spin, 2 runs (74 to 112 atoms): 373 to 770 s each on 32 vCPUs (Intel Xeon).", "single points in VASP, in rev-vdW-DF2, optB88-vdW, BEEF-vdW (36 atoms): 1,138 s on 16 vCPUs (AMD EPYC).", "search over packings with the learned potential PET-MAD-S and D3, 6 runs (47 to 74 atoms): 228 to 624 s each on 16 vCPUs (AMD EPYC)."]}